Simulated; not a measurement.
{"material": "P6₃/mmc CuS(0001) on P6₃/mmc Al₅C₃N(0001)", "family": "metals on semiconductors and insulators", "design": {"substrate": "Al5C3N", "film": "CuS", "fit": 1}, "method": "One abrupt interface between two stoichiometric slabs in vacuum, at 0 K, with the film strained to the substrate. Indices are on the axes of each space group's standard setting. Each crystal was relaxed beforehand in r²SCAN+rVV10 in VASP. The learned potential PET-MAD ranked its faces and endings, and with D3 chose the arrangement, and but for magnetic metals and some other magnets set the film's thinning and inner displacements and each slab's far face, which DFT holds as they are. r²SCAN+rVV10 in our DFT code (PAW, 480 eV, dipole correction) relaxed up to 6 Å on each side of the interface, and the same atoms of each slab alone, for up to three pairs of endings. The values are those of the pair whose joined cell has the lowest energy in that DFT, once their unlike far faces are allowed for. The joined cells have the same atoms, and what one far face costs more than another is taken from single points of the same method, on slabs as wide as one repeat of the ending, which have those far faces, as the potential relaxed them, under the same top. A pair whose interface has other shares of the elements can't be compared in that way. It is placed by its work of separation less the cost of its two cuts, which is the potential's with the bare slabs' gain in DFT taken off, against a pair that differs from it in nothing else, and where two do, against the one that puts it further forward. Band edges are those of the unstrained bulk crystals in HSE06, plus any spin–orbit shift, lined up by the atoms' potentials in each slab's middle, and followed to the interface along any field there.", "check_against_measurements": {"summary": "The barriers were compared with published measurements on 249 pairs, whatever face was measured and with a pair's two barriers related by its measured gap, and were 0.45 eV off for electrons and 0.53 for holes (root mean square), with the largest misses on wide gaps. Their differences between two substrates under one metal beat predicting none, though for electrons only narrowly without the gaps of over 5 eV, but those between two metals on one substrate didn't: they were 0.44 eV off against 0.38, though 70% of those measured at 0.2 eV or more had the right sign. The works were compared with those of 62 pairs, mostly from liquid drops on ceramics or glass and then raised by 28% (the median by which the solid metals' calculated surface energies exceed their liquids' measured surface tensions), and were 0.76 J/m² too high on average, most of all on nitrides, SiC and diamond, and their differences were worse than predicting none (1.04 against 0.54 J/m²). The dipole is unchecked. Where two metals' barriers were calculated to differ by 0.65 eV or more, the measured difference was typically a third of that, so a ranking of metals is the calculation's, and may not hold in real contacts. The 25 electron barriers that were calculated at 0.6 eV or less, with 1.5 eV or more for holes, were 0.5 eV too low on average. About a fifth of the library was added after this comparison: most of its magnets, ordered alloys and semimetals, every crystal of over 24 atoms, and those with Pr, Nd or a noble gas. Eleven electron barriers with those metals, seven of them Cr's, were then 0.77 eV off, or 0.43 without Cr on BN, which was 2.2 eV too low. Three more were stopped unfinished.", "properties": {"electron barrier": {"bar": "missed, with an error in a change of substrate of 0.63 eV, against a bar of 0.40 and 1.31 for predicting no change", "least_change_taken_as_resolved": "0.65 eV"}, "hole barrier": {"bar": "missed, with an error in a change of substrate of 0.80 eV, against a bar of 0.40 and 1.71 for predicting no change", "least_change_taken_as_resolved": "0.8 eV"}}, "failed": {"a barrier's change between two metals on one substrate": "an error of 0.44 eV, against a bar of 0.40 and 0.38 for predicting no change", "work of separation": "an error in a change of 1.04 J/m², against a bar of 0.45 and 0.54 for predicting no change"}}, "known_limit": "Against measurements of liquid metals on crystals with a gap, this method's works of separation did worse than predicting no change. They are those of ideal, clean faces, and can be many times the measured ones, above all on diamond, SiC and nitrides.", "warnings": ["Nothing tests how far the two crystals would react in time, or whether this interface could be grown. Other faces, endings or oxygen contents can give very different values."], "caution": "Some of these results are doubtful; see the notes after them.", "substrate": {"formula": "Al5C3N", "space_group": "P6_3/mmc", "lattice_lengths_A": [3.322, 3.322, 20.757], "face": "(0001)", "cells_in_the_ending": 1, "outer_planes_before_relaxing": "AlC, Al at 2.2 Å", "on_the_relaxed_bare_face": "each element's outermost atom lies at a depth of 0.0 Å for Al, 0.2 Å for C and 8.4 Å for N", "hse06_gap_eV": 2.3, "r2scan_rvv10_gap_without_spin_orbit_coupling_eV": 1.8, "spin_orbit_coupling_included": false, "bare_ionisation_energy_eV": 4.83, "bare_electron_affinity_eV": 2.53}, "film": {"formula": "CuS", "space_group": "P6_3/mmc", "lattice_lengths_A": [3.755, 3.755, 16.253], "face": "(0001)", "cells_in_the_ending": 1, "outer_planes_before_relaxing": "CuS, Cu at 2.3 Å", "on_the_relaxed_bare_face": "each element's outermost atom lies at a depth of 0.0 Å for S and 0.0 Å for Cu", "note": "The lattice lengths are the unstrained crystal's, and the bare levels the strained film's.", "bare_work_function_eV": 5.73}, "fit": "3 cells of CuS(0001) on 4 of Al₅C₃N(0001), with [01-10] along [11-20], in 38.2 Å² and 108 atoms; the film is strained by +2.2% and +2.2% in the plane and −0.9% along its normal", "values": {"electron_barrier_eV": 1.77, "hole_barrier_eV": 0.53, "work_of_separation_J_per_m2": 0.75, "shortest_distance_across_A": 2.11, "interface_dipole_eV": 1.43}, "standard_errors": {"electron_barrier_eV": 0.2, "hole_barrier_eV": 0.2, "interface_dipole_eV": 0.2}, "definitions": {"electron_barrier_eV": "The substrate's conduction edge less the Fermi level.", "hole_barrier_eV": "The Fermi level less the substrate's valence edge.", "work_of_separation_J_per_m2": "The energy to part the interface into two relaxed slabs, with the film still strained.", "shortest_distance_across_A": "The shortest distance between an atom of the substrate and one of the film.", "interface_dipole_eV": "How far joining raises the film's levels against the substrate's, from where a common vacuum level puts them.", "standard_errors": "Rough allowances for tied endings, a field in a slab, charge in r²SCAN's bands or a semimetal's gap on the k-mesh. They aren't statistical, and leave out the method's own error."}, "search": ["the learned potential PET-MAD, with D3's dispersion, relaxed 32 placings of 4 pairs of endings, and has a work of separation of 0.92 J/m² for this one", "Al₅C₃N ends, before relaxing and in one cell of its face, in AlC, Al at 2.2 Å", "CuS ends, before relaxing and in one cell of its face, in CuS, Cu at 2.3 Å"], "other_endings": ["in the same DFT with CuS ending in Cu, S at 0.7 Å, S at 2.8 Å, which ranks 0.28 J/m² behind: electron barrier 1.04 eV, hole barrier 1.26 eV, dipole +0.31 eV and work of separation 0.93 J/m², with a bare work function of 3.89 eV for CuS and Cu–C nearest across (its joined cell's furthest atom, of Cu, moved 0.49 Å)", "in the same DFT with Al₅C₃N ending in AlN, AlC at 2.1 Å and CuS ending in Cu, S at 0.7 Å, S at 2.8 Å, which ranks 0.57 J/m² behind: electron barrier 0.46 eV, hole barrier 1.84 eV, dipole +0.46 eV and work of separation 0.63 J/m², with a bare ionisation energy of 5.27 eV for Al₅C₃N, a bare work function of 3.89 eV for CuS and Cu–N nearest across (its joined cell's furthest atom, of Cu, moved 0.45 Å)"], "bonding": "shortest distance across 2.11 Å (Cu–C, the film's atom first); contacts within 1.17 times their covalent radii and 0.7 Å of both atoms' shortest: Cu–C 2.6 per nm² at 2.11 Å, Cu–Al 10.5 per nm² at 2.69–2.76 Å", "structure": {"cell_A": [[6.645, 0.0, 0.0], [-3.322, 5.754, 0.0], [0.0, 0.0, 48.0]], "symbols": "Al N Al C Al C Al C Al Al N Al C Al C Al C Al Al N Al C Al C Al C Al Al N Al C Al C Al C Al Al N Al C Al C Al C Al Al N Al C Al C Al C Al Al N Al C Al C Al C Al Al N Al C Al C Al C Al Cu S S Cu Cu S Cu S S Cu Cu S Cu S S Cu Cu S Cu S S Cu Cu S Cu S S Cu Cu S Cu S S Cu Cu S", "substrate_atoms": 72, "positions_from_the_learned_potential_A": [[1.66, 0.96, 6.69], [-3.32, 5.75, 6.55], [3.32, 5.75, 8.58], [1.66, 0.96, 8.9], [1.66, 0.96, 10.81], [0.0, 0.0, 11.8], [-0.0, 1.92, 12.79], [-0.0, 1.92, 14.71], [0.0, 0.0, 15.0], [-0.0, 1.92, 16.99], [0.0, 0.0, 16.99], [0.0, 0.0, 18.98], [-0.0, 1.92, 19.27], [-0.01, 1.92, 21.19], [6.63, 0.0, 22.16], [1.65, 0.96, 23.17], [1.62, 0.96, 25.07], [3.33, 5.69, 25.48], [0.0, 3.83, 6.69], [-1.66, 2.87, 6.55], [4.98, 2.87, 8.58], [0.0, 3.83, 8.9], [0.0, 3.84, 10.81], [-1.66, 2.88, 11.8], [-1.66, 4.8, 12.79], [-1.66, 4.8, 14.71], [-1.66, 2.88, 15.0], [-1.66, 4.8, 16.99], [-1.66, 2.88, 16.99], [-1.66, 2.88, 18.98], [-1.66, 4.8, 19.27], [-1.66, 4.8, 21.19], [4.99, 2.87, 22.16], [0.0, 3.85, 23.16], [0.02, 3.87, 25.07], [-1.62, 2.92, 25.47], [4.98, 0.96, 6.69], [0.0, 5.75, 6.55], [0.0, 5.75, 8.58], [4.99, 0.96, 8.9], [4.98, 0.96, 10.81], [3.32, 0.0, 11.8], [3.32, 1.92, 12.79], [3.32, 1.92, 14.71], [3.32, 0.0, 15.0], [3.32, 1.92, 16.99], [3.32, 0.0, 16.99], [3.32, 0.0, 18.98], [3.32, 1.92, 19.27], [3.33, 1.91, 21.19], [3.33, 0.01, 22.16], [4.98, 0.96, 23.24], [4.98, 0.96, 25.18], [3.26, 0.01, 25.47], [3.32, 3.83, 6.69], [1.66, 2.87, 6.55], [1.66, 2.87, 8.58], [3.32, 3.83, 8.9], [3.32, 3.84, 10.81], [1.66, 2.88, 11.8], [1.66, 4.8, 12.79], [1.66, 4.8, 14.71], [1.66, 2.88, 15.0], [1.66, 4.8, 16.99], [1.66, 2.88, 16.99], [1.66, 2.88, 18.98], [1.66, 4.8, 19.27], [1.66, 4.8, 21.19], [1.66, 2.88, 22.15], [3.33, 3.83, 23.17], [3.34, 3.8, 25.07], [1.66, 2.87, 25.39], [-0.58, 2.88, 41.45], [0.53, 4.8, 41.3], [0.53, 4.81, 39.12], [-1.69, 4.81, 38.46], [-0.55, 2.9, 36.16], [-1.66, 4.82, 36.16], [-1.66, 4.82, 33.85], [0.55, 4.82, 33.18], [0.56, 4.8, 31.08], [-0.58, 2.88, 30.4], [-1.65, 4.81, 28.06], [-0.58, 2.85, 28.15], [2.75, 4.8, 41.45], [0.53, 0.96, 41.3], [0.53, 0.98, 39.12], [4.96, 0.98, 38.46], [2.77, 4.82, 36.16], [4.98, 0.99, 36.16], [4.98, 0.98, 33.85], [0.55, 0.98, 33.18], [0.56, 0.98, 31.08], [2.77, 4.84, 30.4], [4.99, 0.98, 27.28], [2.76, 4.88, 28.14], [2.75, 0.96, 41.45], [3.85, 2.88, 41.3], [3.85, 2.9, 39.12], [1.64, 2.89, 38.46], [2.77, 0.99, 36.16], [1.66, 2.9, 36.16], [1.66, 2.9, 33.85], [3.87, 2.9, 33.18], [3.87, 2.89, 31.08], [2.79, 0.96, 30.4], [1.67, 2.9, 28.07], [2.84, 0.97, 28.15]], "relaxed_positions_A": [[1.66, 0.96, 6.69], [-3.32, 5.75, 6.55], [3.32, 5.75, 8.58], [1.66, 0.96, 8.9], [1.66, 0.96, 10.81], [0.0, 0.0, 11.8], [0.0, 1.92, 12.79], [0.0, 1.92, 14.71], [0.0, 0.0, 15.0], [0.0, 1.92, 16.99], [0.0, 0.0, 16.99], [0.0, 0.0, 18.98], [0.0, 1.92, 19.27], [-0.01, 1.92, 21.19], [6.63, 0.0, 22.18], [1.65, 0.96, 23.16], [1.62, 0.96, 25.08], [3.35, 5.69, 25.49], [0.0, 3.83, 6.69], [-1.66, 2.87, 6.55], [4.98, 2.87, 8.58], [0.0, 3.83, 8.9], [0.0, 3.84, 10.81], [-1.66, 2.88, 11.8], [-1.66, 4.8, 12.79], [-1.66, 4.8, 14.71], [-1.66, 2.88, 15.0], [-1.66, 4.8, 16.99], [-1.66, 2.88, 16.99], [-1.66, 2.88, 18.98], [-1.66, 4.8, 19.27], [-1.66, 4.8, 21.19], [4.99, 2.87, 22.18], [0.01, 3.85, 23.16], [0.03, 3.87, 25.08], [-1.62, 2.94, 25.49], [4.98, 0.96, 6.69], [0.0, 5.75, 6.55], [0.0, 5.75, 8.58], [4.99, 0.96, 8.9], [4.98, 0.96, 10.81], [3.32, 0.0, 11.8], [3.32, 1.92, 12.79], [3.32, 1.92, 14.71], [3.32, 0.0, 15.0], [3.32, 1.92, 16.99], [3.32, 0.0, 16.99], [3.32, 0.0, 18.98], [3.32, 1.92, 19.27], [3.33, 1.91, 21.19], [3.33, 0.01, 22.18], [4.98, 0.96, 23.23], [4.98, 0.96, 25.21], [3.25, 0.01, 25.48], [3.32, 3.83, 6.69], [1.66, 2.87, 6.55], [1.66, 2.87, 8.58], [3.32, 3.83, 8.9], [3.32, 3.84, 10.81], [1.66, 2.88, 11.8], [1.66, 4.8, 12.79], [1.66, 4.8, 14.71], [1.66, 2.88, 15.0], [1.66, 4.8, 16.99], [1.66, 2.88, 16.99], [1.66, 2.88, 18.98], [1.66, 4.8, 19.27], [1.66, 4.81, 21.19], [1.66, 2.88, 22.16], [3.33, 3.82, 23.16], [3.34, 3.8, 25.08], [1.66, 2.88, 25.43], [-0.57, 2.88, 41.52], [0.54, 4.79, 41.37], [0.54, 4.81, 39.19], [-1.68, 4.81, 38.53], [-0.55, 2.9, 36.23], [-1.66, 4.82, 36.23], [-1.66, 4.81, 33.91], [0.56, 4.81, 33.25], [0.56, 4.81, 31.15], [-0.56, 2.89, 30.45], [-1.66, 4.81, 28.22], [-0.6, 2.83, 28.19], [2.75, 4.79, 41.52], [0.54, 0.96, 41.37], [0.54, 0.97, 39.19], [4.96, 0.97, 38.53], [2.77, 4.82, 36.23], [4.99, 0.98, 36.23], [4.98, 0.98, 33.91], [0.56, 0.98, 33.25], [0.56, 0.98, 31.15], [2.77, 4.84, 30.45], [4.98, 0.96, 27.31], [2.74, 4.87, 28.19], [2.75, 0.96, 41.52], [3.86, 2.88, 41.37], [3.86, 2.89, 39.19], [1.64, 2.89, 38.53], [2.77, 0.98, 36.23], [1.66, 2.9, 36.23], [1.66, 2.89, 33.91], [3.88, 2.89, 33.25], [3.87, 2.9, 31.15], [2.79, 0.97, 30.45], [1.66, 2.89, 28.19], [2.83, 0.96, 28.19]], "largest_force_eV_per_A": 0.02}, "notes_on_the_results": {"warnings": ["The Fermi level has reached r²SCAN's own valence band, whose carriers hold it back, so the barriers are less sure. The edges are read just behind the relaxed atoms.", "The pairs of endings don't all have the same shares of the elements at their interfaces. Between those that differ, the true order depends on the elements' chemical potentials, which the ranking leaves out.", "The comparison with measurements ranked the pairs of endings by their works of separation less the learned potential's costs of cutting their faces, and wasn't repeated with this ranking."]}, "run_times": ["structure search with the learned potential PET-MAD and D3 (108 atoms): 216 s on 16 vCPUs (AMD EPYC).", "r²SCAN+rVV10 potentials and edges of a bulk crystal in our DFT code (18 atoms): 10 s on 16 vCPUs (AMD EPYC).", "HSE06 band edges of a bulk crystal in our DFT code (18 atoms): 8 s on 16 vCPUs (AMD EPYC).", "r²SCAN+rVV10 relaxation of a slab in our DFT code, 7 runs (36 to 108 atoms): 43 to 941 s each on 16 vCPUs (AMD EPYC, Intel Xeon).", "r²SCAN+rVV10 single point of a slab in our DFT code, 7 runs (36 to 108 atoms): 47 to 647 s each on 16 vCPUs (AMD EPYC, Intel Xeon).", "r²SCAN+rVV10 single points of two or three slabs that differ in their far faces, for the ranking, in our DFT code (12 to 24 atoms): 75 s on 16 vCPUs (Intel Xeon).", "HSE06 band edges of Al₅C₃N, at listed points and over the zone, in our DFT code (18 atoms): 11 s on 16 vCPUs (AMD EPYC)."]}